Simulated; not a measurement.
{"material": "F-43m InP(100) on I-42m Cu₂ZnSiTe₄(001)", "family": "junctions of semiconductors and insulators", "design": {"substrate": "Cu2ZnSiTe4", "film": "InP", "fit": 1}, "method": "One abrupt interface between two stoichiometric slabs in vacuum, at 0 K, with the film strained to the substrate. Indices are on the axes of each space group's standard setting. Each crystal was relaxed beforehand in r²SCAN+rVV10 in VASP. The learned potential PET-MAD ranked its faces and endings, and with D3 chose the arrangement, and but for magnetic metals and some other magnets set the film's thinning and inner displacements and each slab's far face, which DFT holds as they are. r²SCAN+rVV10 in our DFT code (PAW, 480 eV, dipole correction) relaxed up to 6 Å on each side of the interface, and the same atoms of each slab alone, for up to three pairs of endings. The values are those of the pair with the highest work of separation less the cost of its two cuts, which is the potential's less what the bare slabs gain in DFT. Band edges are those of the unstrained bulk crystals in HSE06, plus any spin–orbit shift from r²SCAN in VASP, lined up by the atoms' potentials in each slab's middle, and followed to the interface along any field there.", "check_against_measurements": {"summary": "The valence offsets were compared with published measurements on 103 pairs, whatever face was measured, and the conduction offsets on 40, many of them derived from measured gaps. They were 0.91 and 0.93 eV off (root mean square). Half of the valence offsets were within 0.38 eV, but 19 missed by over 1 eV, and the worst by 3.9 eV. Sorted afterwards, those with a face that is said to be made neutral by a partly filled plane, or with a warning of a field, did no better than predicting no change, and those with a gap of over 6 eV were about 1.2 eV off. The work and the dipole are unchecked. About a fifth of the library was added after this comparison: most of its magnets, ordered alloys and semimetals, every crystal of over 24 atoms, and those with Pr, Nd or a noble gas.", "properties": {"valence offset": {"bar": "missed, with a mean error in a change of 0.92 eV, against a bar of 0.35 and 1.76 for predicting no change", "least_change_taken_as_resolved": "0.95 eV"}, "conduction offset": {"bar": "missed, with a mean error in a change of 0.70 eV, against a bar of 0.35 and 1.42 for predicting no change", "least_change_taken_as_resolved": "0.95 eV"}}}, "warnings": ["Nothing tests how far the two crystals would react in time, or whether this interface could be grown. Other faces, endings or oxygen contents can give very different values."], "caution": "Some of these results are doubtful; see the notes after them.", "substrate": {"formula": "Cu2ZnSiTe4", "space_group": "I-42m", "lattice_lengths_A": [5.952, 5.952, 11.845], "face": "(001)", "cells_in_the_ending": 1, "outer_planes_before_relaxing": "Cu, Te₂ at 1.4 Å, ZnSi at 3.0 Å (the cut goes through a plane of Cu₂, and leaves it partly filled, with Cu)", "on_the_relaxed_bare_face": "each element's outermost atom lies at a depth of 0.0 Å for Cu, 0.2 Å for Te, 1.7 Å for Zn and 1.8 Å for Si", "hse06_gap_eV": 0.88, "r2scan_rvv10_gap_without_spin_orbit_coupling_eV": 0.5, "spin_orbit_coupling_included": true, "bare_ionisation_energy_eV": 4.71, "bare_electron_affinity_eV": 3.83}, "film": {"formula": "InP", "space_group": "F-43m", "lattice_lengths_A": [5.886, 5.886, 5.886], "face": "(100)", "cells_in_the_ending": 2, "outer_planes_before_relaxing": "In, P₂ at 1.5 Å, In₂ at 2.9 Å", "on_the_relaxed_bare_face": "each element's outermost atom lies at a depth of 0.0 Å for In and 0.2 Å for P", "note": "The lattice lengths are the unstrained crystal's, and the bare levels the strained film's.", "hse06_gap_eV": 1.38, "r2scan_rvv10_gap_without_spin_orbit_coupling_eV": 1.06, "spin_orbit_coupling_included": true, "bare_ionisation_energy_eV": 5.2, "bare_electron_affinity_eV": 3.82}, "fit": "2 cells of InP(100) on 1 of Cu₂ZnSiTe₄(001), with [001] along [100], in 35.4 Å² and 64 atoms; the film is strained by +1.1% and +1.1% in the plane and −1.4% along its normal", "values": {"valence_offset_eV": 0.11, "conduction_offset_eV": 0.62, "work_of_separation_J_per_m2": 1.37, "shortest_distance_across_A": 2.25, "interface_dipole_eV": 0.61, "alignment": "between types I and II, as the two valence edges are nearly level"}, "standard_errors": {}, "definitions": {"valence_offset_eV": "The film's valence edge less the substrate's.", "conduction_offset_eV": "The film's conduction edge less the substrate's.", "work_of_separation_J_per_m2": "The energy to part the interface into two relaxed slabs, with the film still strained.", "shortest_distance_across_A": "The shortest distance between an atom of the substrate and one of the film.", "interface_dipole_eV": "How far joining raises the film's levels against the substrate's, from where a common vacuum level puts them."}, "search": ["the learned potential PET-MAD, with D3's dispersion, relaxed 32 placings of 2 pairs of endings, and has a work of separation of 1.40 J/m² for this one", "Cu₂ZnSiTe₄ ends, before relaxing and in one cell of its face, in Cu, Te₂ at 1.4 Å, ZnSi at 3.0 Å (the cut goes through a plane of Cu₂, and leaves it partly filled, with Cu)", "InP(100) is made neutral by a partly filled outer plane, and ends, before relaxing and in 2 cells of its face, in In, P₂ at 1.5 Å, In₂ at 2.9 Å"], "other_endings": ["in the same DFT with InP ending in P, In₂ at 1.5 Å, P₂ at 2.9 Å, which ranks 0.85 J/m² behind: valence offset −0.15 eV, conduction offset +0.35 eV, dipole +1.71 eV and work of separation 0.85 J/m², with a bare ionisation energy of 6.58 eV for InP and P–Cu nearest across (its joined cell's furthest atom, of Cu, moved 1.79 Å; less sure, for a field in a slab, states deep in a bare slab's gap, a rearranged joined cell, a rearranged bare slab and the start of a reaction or of mixing)"], "bonding": "shortest distance across 2.25 Å (P–Cu, the film's atom first); contacts within 1.17 times their covalent radii and 0.7 Å of both atoms' shortest: P–Cu 5.6 per nm² at 2.25 Å, In–Te 5.6 per nm² at 2.92 Å", "structure": {"cell_A": [[5.952, 0.0, 0.0], [0.0, 5.952, 0.0], [0.0, 0.0, 57.6]], "symbols": "Cu Te Te Zn Si Te Te Cu Cu Te Te Zn Si Te Te Cu Cu Te Te Zn Si Te Te Cu Cu Te Te Zn Si Te Te Cu In P P In In P P In In P P In In P P In In P P In In P P In In P P In In P P In", "substrate_atoms": 32, "positions_from_the_learned_potential_A": [[2.96, 0.04, 6.55], [1.22, 4.36, 6.69], [4.75, 1.61, 6.69], [2.97, 2.97, 8.19], [5.95, 5.95, 8.27], [4.49, 4.51, 9.79], [1.46, 1.44, 9.79], [5.95, 2.98, 11.22], [2.98, 5.95, 11.22], [4.42, 1.54, 12.65], [1.54, 4.42, 12.65], [5.95, 5.95, 14.18], [2.98, 2.98, 14.18], [1.54, 1.54, 15.72], [4.42, 4.42, 15.72], [2.98, 5.95, 17.14], [5.95, 2.98, 17.14], [1.44, 4.51, 18.57], [4.51, 1.44, 18.57], [2.98, 2.98, 20.1], [5.95, 5.95, 20.1], [4.51, 4.51, 21.64], [1.44, 1.44, 21.64], [5.95, 2.98, 23.07], [2.98, 5.95, 23.07], [4.41, 1.53, 24.5], [1.54, 4.41, 24.5], [5.95, 5.95, 26.0], [2.97, 2.97, 26.04], [1.42, 1.61, 27.55], [4.53, 4.34, 27.55], [5.95, 2.97, 29.28], [5.94, 2.96, 51.05], [4.26, 4.66, 50.86], [1.68, 1.28, 50.86], [5.95, 5.94, 49.32], [2.97, 2.97, 49.32], [4.46, 1.48, 47.85], [1.48, 4.45, 47.85], [5.95, 2.97, 46.41], [2.97, 5.94, 46.41], [4.46, 4.45, 44.96], [1.48, 1.48, 44.96], [5.95, 5.94, 43.51], [2.97, 2.97, 43.51], [4.46, 1.48, 42.06], [1.48, 4.45, 42.06], [5.95, 2.97, 40.6], [2.97, 5.94, 40.6], [4.46, 4.45, 39.15], [1.48, 1.48, 39.15], [5.95, 5.94, 37.7], [2.97, 2.97, 37.7], [4.46, 1.48, 36.25], [1.48, 4.45, 36.25], [5.95, 2.97, 34.8], [2.97, 5.94, 34.8], [4.45, 4.45, 33.36], [1.5, 1.48, 33.36], [5.95, 5.95, 31.93], [2.97, 2.97, 31.88], [4.6, 1.58, 30.44], [1.35, 4.36, 30.44], [2.97, 5.95, 29.42]], "relaxed_positions_A": [[2.96, 0.04, 6.55], [1.22, 4.36, 6.69], [4.75, 1.61, 6.69], [2.97, 2.97, 8.19], [5.95, 5.95, 8.27], [4.49, 4.51, 9.79], [1.46, 1.44, 9.79], [5.95, 2.98, 11.22], [2.98, 5.95, 11.22], [4.42, 1.54, 12.65], [1.54, 4.42, 12.65], [5.95, 5.95, 14.18], [2.98, 2.98, 14.18], [1.54, 1.54, 15.72], [4.42, 4.42, 15.72], [2.98, 5.95, 17.14], [5.95, 2.98, 17.14], [1.44, 4.51, 18.57], [4.51, 1.44, 18.57], [2.98, 2.98, 20.1], [5.95, 5.95, 20.1], [4.51, 4.51, 21.64], [1.44, 1.44, 21.64], [5.95, 2.98, 23.07], [2.98, 5.95, 23.07], [4.41, 1.54, 24.48], [1.54, 4.41, 24.48], [5.95, 5.95, 26.0], [2.97, 2.97, 26.04], [1.43, 1.6, 27.55], [4.52, 4.34, 27.55], [5.95, 2.97, 29.28], [5.94, 2.97, 51.07], [4.26, 4.66, 50.88], [1.68, 1.29, 50.88], [5.95, 5.95, 49.35], [2.97, 2.97, 49.35], [4.47, 1.49, 47.88], [1.48, 4.45, 47.88], [5.95, 2.97, 46.44], [2.97, 5.95, 46.44], [4.46, 4.46, 44.99], [1.49, 1.48, 44.99], [5.95, 5.95, 43.53], [2.97, 2.97, 43.53], [4.46, 1.48, 42.08], [1.49, 4.46, 42.08], [5.95, 2.97, 40.63], [2.97, 5.95, 40.63], [4.46, 4.46, 39.18], [1.49, 1.48, 39.18], [5.95, 5.95, 37.73], [2.97, 2.97, 37.73], [4.46, 1.48, 36.28], [1.49, 4.46, 36.28], [5.95, 2.97, 34.83], [2.97, 5.95, 34.83], [4.45, 4.45, 33.37], [1.5, 1.49, 33.37], [5.95, 5.95, 31.95], [2.97, 2.97, 31.9], [4.61, 1.59, 30.45], [1.34, 4.35, 30.45], [2.97, 5.95, 29.44]], "largest_force_eV_per_A": 0.014}, "notes_on_the_results": {"known_limit": "Our DFT code often warns that a k-mesh, which is shifted off Γ, lacks the crystal's symmetry. For 107 bulk crystals with that warning, the HSE06 gaps were within 0.1 eV of VASP's. Its effect on the slabs is untested. ", "warnings": ["Cu₂ZnSiTe₄'s bare levels, and so the dipole, are those of its partly filled plane, and may be far from a real surface's. So may the line-up, where the crystals hardly bond.", "InP's bare levels, and so the dipole, are those of its partly filled plane, and may be far from a real surface's. So may the line-up, where the crystals hardly bond.", "Alone, the slab of Cu₂ZnSiTe₄ has rearranged, moving an atom of Cu by 1.2 Å. Its bare levels are that slab's, and the work is measured against it."]}, "run_times": ["structure search with the learned potential PET-MAD and D3 (64 atoms): 172 s on 16 vCPUs (AMD EPYC).", "r²SCAN+rVV10 potentials and edges of a bulk crystal in our DFT code, 2 runs (2 to 8 atoms): 8 to 13 s each on 16 vCPUs (AMD EPYC, Intel Xeon).", "HSE06 band edges of a bulk crystal in our DFT code, 2 runs (2 to 8 atoms): 17 to 19 s each on 16 vCPUs (AMD EPYC, Intel Xeon).", "r²SCAN+rVV10 relaxation of a slab in our DFT code, 5 runs (32 to 64 atoms): 59 to 304 s each on 16 vCPUs (AMD EPYC, Intel Xeon).", "r²SCAN+rVV10 single point of a slab in our DFT code, 5 runs (32 to 64 atoms): 15 to 102 s each on 16 vCPUs (AMD EPYC, Intel Xeon)."]}